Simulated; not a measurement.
{"material": "C2/m NbSb₂(10-1) on I4₁/amd SrCu₂O₂(100)", "family": "metals on semiconductors and insulators", "design": {"substrate": "SrCu2O2", "film": "NbSb2", "fit": 1}, "method": "One abrupt interface between two stoichiometric slabs in vacuum, at 0 K, with the film strained to the substrate. Indices are on the axes of each space group's standard setting. Each crystal was relaxed beforehand in r²SCAN+rVV10 in VASP. The learned potential PET-MAD ranked its faces and endings, and with D3 chose the arrangement, and but for magnetic metals and some other magnets set the film's thinning and inner displacements and each slab's far face, which DFT holds as they are. r²SCAN+rVV10 in our DFT code (PAW, 480 eV, dipole correction) relaxed up to 6 Å on each side of the interface, and the same atoms of each slab alone, for up to three pairs of endings. The values are those of the pair with the highest work of separation less the cost of its two cuts, which is the potential's less what the bare slabs gain in DFT. Band edges are those of the unstrained bulk crystals in HSE06, plus any spin–orbit shift from r²SCAN in VASP, lined up by the atoms' potentials in each slab's middle, and followed to the interface along any field there.", "check_against_measurements": {"summary": "The barriers were compared with published measurements on 249 pairs, whatever face was measured and with a pair's two barriers related by its measured gap, and were 0.45 eV off for electrons and 0.53 for holes (root mean square), with the largest misses on wide gaps. Their differences between two substrates under one metal beat predicting none, though for electrons only narrowly without the gaps of over 5 eV, but those between two metals on one substrate didn't: they were 0.44 eV off against 0.38, though 70% of those measured at 0.2 eV or more had the right sign. The works were compared with those of 62 pairs, mostly from liquid drops on ceramics or glass and then raised by 28% (the median by which the solid metals' calculated surface energies exceed their liquids' measured surface tensions), and were 0.76 J/m² too high on average, most of all on nitrides, SiC and diamond, and their differences were worse than predicting none (1.04 against 0.54 J/m²). The dipole is unchecked. Where two metals' barriers were calculated to differ by 0.65 eV or more, the measured difference was typically a third of that, so a ranking of metals is the calculation's, and may not hold in real contacts. The 25 electron barriers that were calculated at 0.6 eV or less, with 1.5 eV or more for holes, were 0.5 eV too low on average. About a fifth of the library was added after this comparison: most of its magnets, ordered alloys and semimetals, every crystal of over 24 atoms, and those with Pr, Nd or a noble gas. Eleven electron barriers with those metals, seven of them Cr's, were then 0.77 eV off, or 0.43 without Cr on BN, which was 2.2 eV too low. Three more were stopped unfinished.", "properties": {"electron barrier": {"bar": "missed, with an error in a change of substrate of 0.63 eV, against a bar of 0.40 and 1.31 for predicting no change", "least_change_taken_as_resolved": "0.65 eV"}, "hole barrier": {"bar": "missed, with an error in a change of substrate of 0.80 eV, against a bar of 0.40 and 1.71 for predicting no change", "least_change_taken_as_resolved": "0.8 eV"}}, "failed": {"a barrier's change between two metals on one substrate": "an error of 0.44 eV, against a bar of 0.40 and 0.38 for predicting no change", "work of separation": "an error in a change of 1.04 J/m², against a bar of 0.45 and 0.54 for predicting no change"}}, "known_limit": "Against measurements of liquid metals on crystals with a gap, this method's works of separation did worse than predicting no change. They are those of ideal, clean faces, and can be many times the measured ones, above all on diamond, SiC and nitrides. Our DFT code often warns that a k-mesh, which is shifted off Γ, lacks the crystal's symmetry. For 107 bulk crystals with that warning, the HSE06 gaps were within 0.1 eV of VASP's. Its effect on the slabs is untested.", "warnings": ["Nothing tests how far the two crystals would react in time, or whether this interface could be grown. Other faces, endings or oxygen contents can give very different values."], "caution": "Some of these results are doubtful; see the notes after them.", "substrate": {"formula": "SrCu2O2", "space_group": "I4_1/amd", "lattice_lengths_A": [5.418, 5.418, 9.833], "face": "(100)", "cells_in_the_ending": 1, "outer_planes_before_relaxing": "Cu, Sr₂Cu₂O₄ at 1.4 Å, Cu₂ at 2.7 Å (the cut goes through a plane of Cu₂, and leaves it partly filled, with Cu)", "on_the_relaxed_bare_face": "each element's outermost atom lies at a depth of 0.0 Å for Cu, 0.4 Å for O and 0.5 Å for Sr", "hse06_gap_eV": 3.09, "r2scan_rvv10_gap_without_spin_orbit_coupling_eV": 2.03, "spin_orbit_coupling_included": true, "bare_ionisation_energy_eV": 4.73, "bare_electron_affinity_eV": 1.64}, "film": {"formula": "NbSb2", "space_group": "C2/m", "lattice_lengths_A": [10.262, 3.658, 8.371], "face": "(10-1)", "cells_in_the_ending": 1, "outer_planes_before_relaxing": "Sb, Sb at 0.7 Å, Nb at 1.3 Å, Nb at 1.9 Å", "on_the_relaxed_bare_face": "each element's outermost atom lies at a depth of 0.0 Å for Sb and 1.3 Å for Nb", "note": "The lattice lengths are the unstrained crystal's, and the bare levels the strained film's.", "bare_work_function_eV": 4.76}, "fit": "3 cells of NbSb₂(10-1) on 2 of SrCu₂O₂(100), with [101] along [001], in 106.6 Å² and 194 atoms; the film is strained by +4.1% and −1.2% in the plane and −0.7% along its normal", "values": {"electron_barrier_eV": 2.15, "hole_barrier_eV": 0.95, "work_of_separation_J_per_m2": 0.83, "shortest_distance_across_A": 2.51, "interface_dipole_eV": 0.98}, "standard_errors": {}, "definitions": {"electron_barrier_eV": "The substrate's conduction edge less the Fermi level.", "hole_barrier_eV": "The Fermi level less the substrate's valence edge.", "work_of_separation_J_per_m2": "The energy to part the interface into two relaxed slabs, with the film still strained.", "shortest_distance_across_A": "The shortest distance between an atom of the substrate and one of the film.", "interface_dipole_eV": "How far joining raises the film's levels against the substrate's, from where a common vacuum level puts them."}, "search": ["the learned potential PET-MAD, with D3's dispersion, relaxed 32 placings, and has a work of separation of 1.08 J/m² for this one", "SrCu₂O₂ ends, before relaxing and in one cell of its face, in Cu, Sr₂Cu₂O₄ at 1.4 Å, Cu₂ at 2.7 Å (the cut goes through a plane of Cu₂, and leaves it partly filled, with Cu)", "NbSb₂ ends, before relaxing and in one cell of its face, in Sb, Sb at 0.7 Å, Nb at 1.3 Å, Nb at 1.9 Å"], "other_endings": [], "bonding": "shortest distance across 2.51 Å (Sb–Cu, the film's atom first); contacts within 1.17 times their covalent radii and 0.7 Å of both atoms' shortest: Sb–Cu 7.5 per nm² at 2.51–3.00 Å, Nb–Cu 2.8 per nm² at 2.65–3.18 Å", "structure": {"cell_A": [[0.0, 9.833, 0.0], [-10.836, 0.0, 0.0], [0.0, 0.0, 44.8]], "symbols": "Cu Sr Sr Cu Cu O O O O Cu Cu Sr Sr Cu Cu O O O O Cu Cu Sr Sr Cu Cu O O O O Cu Cu Sr Sr Cu Cu O O O O Cu Cu Sr Sr Cu Cu O O O O Cu Cu Sr Sr Cu Cu O O O O Cu Cu Sr Sr Cu Cu O O O O Cu Cu Sr Sr Cu Cu O O O O Cu Cu Sr Sr Cu Cu O O O O Cu Cu Sr Sr Cu Cu O O O O Cu Cu Sr Sr Cu Cu O O O O Cu Cu Sr Sr Cu Cu O O O O Cu Cu Sr Sr Cu Cu O O O O Cu Cu Sr Sr Cu Cu O O O O Cu Sb Sb Nb Nb Sb Sb Sb Sb Nb Nb Sb Sb Sb Sb Nb Nb Sb Sb Sb Sb Nb Nb Sb Sb Sb Sb Nb Nb Sb Sb Sb Sb Nb Nb Sb Sb Sb Sb Nb Nb Sb Sb Sb Sb Nb Nb Sb Sb Sb Sb Nb Nb Sb Sb", "substrate_atoms": 140, "positions_from_the_learned_potential_A": [[-5.42, 0.55, 7.23], [-2.71, 2.34, 7.81], [-5.42, 4.89, 7.79], [-4.05, 8.48, 7.75], [-1.37, 8.47, 7.76], [-5.42, 2.39, 7.69], [-2.71, 4.7, 7.82], [-2.71, 9.7, 7.93], [-0.0, 7.28, 7.93], [-2.71, 5.97, 9.1], [-10.84, 1.54, 9.4], [-5.42, 7.35, 10.48], [-2.71, 9.76, 10.5], [-1.36, 3.64, 10.48], [-4.06, 3.64, 10.48], [-2.71, 7.28, 10.42], [-0.0, 0.03, 10.53], [-5.42, 4.89, 10.52], [-2.71, 2.39, 10.49], [-10.84, 1.19, 11.92], [-2.71, 6.1, 11.82], [-2.71, 2.46, 13.22], [-0.0, 4.92, 13.22], [-4.06, 8.6, 13.22], [-1.35, 8.6, 13.22], [-5.42, 2.47, 13.22], [-2.71, 4.9, 13.22], [-2.71, 0.01, 13.22], [-0.0, 7.36, 13.22], [-2.71, 6.15, 14.57], [-5.42, 1.23, 14.57], [-5.42, 7.37, 15.93], [-2.71, 0.0, 15.93], [-1.35, 3.69, 15.93], [-4.06, 3.69, 15.93], [-2.71, 7.39, 15.93], [-0.0, 9.82, 15.93], [-5.42, 4.93, 15.93], [-2.71, 2.44, 15.93], [-5.42, 1.23, 17.28], [-2.71, 6.15, 17.28], [-2.71, 2.46, 18.64], [-5.42, 4.92, 18.64], [-4.06, 8.6, 18.64], [-1.35, 8.6, 18.64], [-5.42, 2.47, 18.64], [-2.71, 4.9, 18.64], [-2.71, 0.01, 18.64], [-0.0, 7.36, 18.64], [-2.72, 6.11, 20.02], [-5.42, 1.24, 19.99], [-5.42, 7.36, 21.39], [-2.71, 9.8, 21.32], [-1.36, 3.7, 21.35], [-4.06, 3.71, 21.36], [-2.73, 7.33, 21.38], [-10.83, 9.81, 21.3], [-5.42, 4.93, 21.29], [-2.71, 2.45, 21.3], [-5.41, 1.27, 22.68], [-2.69, 6.04, 22.71], [-2.68, 2.46, 24.0], [-5.44, 5.06, 24.28], [-4.02, 8.64, 24.15], [-1.29, 8.68, 24.09], [-5.41, 2.58, 23.93], [-2.62, 4.83, 24.02], [-2.67, 0.0, 23.78], [-10.83, 7.38, 23.83], [-5.42, 1.99, 25.71], [-0.0, 0.55, 7.23], [-8.13, 2.34, 7.81], [-10.84, 4.89, 7.79], [-9.47, 8.48, 7.75], [-6.79, 8.47, 7.76], [-0.0, 2.39, 7.69], [-8.13, 4.7, 7.82], [-8.13, 9.7, 7.93], [-5.42, 7.28, 7.93], [-8.13, 5.97, 9.1], [-5.42, 1.54, 9.4], [-0.0, 7.35, 10.48], [-8.13, 9.76, 10.5], [-6.77, 3.64, 10.48], [-9.48, 3.64, 10.48], [-8.12, 7.28, 10.42], [-5.42, 0.03, 10.53], [-10.84, 4.89, 10.52], [-8.13, 2.39, 10.49], [-5.42, 1.19, 11.92], [-8.13, 6.1, 11.82], [-8.13, 2.46, 13.22], [-5.42, 4.92, 13.22], [-9.48, 8.6, 13.22], [-6.77, 8.6, 13.22], [-10.84, 2.47, 13.22], [-8.13, 4.9, 13.22], [-8.13, 0.01, 13.22], [-5.42, 7.36, 13.22], [-8.13, 6.15, 14.57], [0.0, 1.23, 14.57], [0.0, 7.37, 15.93], [-8.13, 0.0, 15.93], [-6.77, 3.69, 15.93], [-9.48, 3.69, 15.93], [-8.13, 7.39, 15.93], [-5.42, 9.82, 15.93], [-10.84, 4.93, 15.93], [-8.13, 2.44, 15.93], [0.0, 1.23, 17.28], [-8.13, 6.15, 17.28], [-8.13, 2.46, 18.64], [0.0, 4.92, 18.64], [-9.48, 8.6, 18.64], [-6.77, 8.6, 18.64], [-10.84, 2.47, 18.64], [-8.13, 4.9, 18.64], [-8.13, 0.01, 18.64], [-5.42, 7.36, 18.64], [-8.12, 6.12, 20.01], [-10.83, 1.23, 19.98], [-10.84, 7.34, 21.38], [-8.13, 9.8, 21.33], [-6.78, 3.7, 21.36], [-9.47, 3.69, 21.35], [-8.12, 7.33, 21.38], [-5.42, 0.01, 21.35], [-10.83, 4.91, 21.3], [-8.12, 2.44, 21.3], [-10.83, 1.17, 22.69], [-8.12, 6.04, 22.71], [-8.16, 2.45, 24.0], [-0.0, 5.01, 24.23], [-9.53, 8.67, 24.1], [-6.79, 8.64, 24.15], [-10.82, 2.37, 24.06], [-8.11, 4.83, 24.02], [-8.14, 9.83, 23.79], [-5.41, 7.46, 23.89], [-10.84, 0.98, 25.39], [-7.22, 6.35, 37.57], [-7.22, 2.45, 37.07], [-5.42, 4.45, 36.18], [-9.03, 7.59, 35.64], [-7.22, 0.06, 35.35], [-7.22, 5.77, 34.35], [-5.42, 2.95, 33.74], [-5.42, 8.74, 33.03], [-7.22, 1.08, 32.48], [-7.23, 4.29, 31.79], [-5.42, 6.48, 31.29], [-5.42, 2.41, 30.56], [-7.23, 9.45, 29.96], [-7.21, 5.33, 28.98], [-5.42, 7.6, 28.67], [-9.07, 0.89, 28.06], [-7.28, 2.9, 27.28], [-7.18, 8.86, 26.79], [-10.83, 6.35, 37.57], [-10.83, 2.45, 37.07], [-9.03, 4.45, 36.18], [-1.8, 7.59, 35.64], [-10.83, 0.06, 35.35], [-10.83, 5.77, 34.35], [-9.03, 2.95, 33.74], [-9.03, 8.74, 33.03], [-10.83, 1.08, 32.48], [-10.84, 4.3, 31.79], [-9.03, 6.48, 31.27], [-9.03, 2.38, 30.55], [-10.83, 9.44, 29.96], [-10.83, 5.37, 28.99], [-9.0, 7.62, 28.64], [-1.76, 0.89, 28.06], [-10.83, 2.96, 27.2], [-10.83, 8.7, 26.74], [-3.61, 6.35, 37.57], [-3.6, 2.45, 37.07], [-1.81, 4.45, 36.18], [-5.42, 7.59, 35.64], [-3.61, 0.06, 35.35], [-3.61, 5.77, 34.35], [-1.8, 2.95, 33.74], [-1.8, 8.74, 33.03], [-3.61, 1.08, 32.48], [-3.61, 4.29, 31.79], [-1.81, 6.48, 31.27], [-1.8, 2.38, 30.55], [-3.6, 9.45, 29.96], [-3.61, 5.33, 28.98], [-1.83, 7.62, 28.64], [-5.42, 0.92, 28.11], [-3.55, 2.9, 27.28], [-3.65, 8.85, 26.79]], "relaxed_positions_A": [[-5.42, 0.55, 7.23], [-2.71, 2.34, 7.81], [-5.42, 4.89, 7.79], [-4.05, 8.48, 7.75], [-1.37, 8.47, 7.76], [-5.42, 2.39, 7.69], [-2.71, 4.7, 7.82], [-2.71, 9.7, 7.93], [-0.0, 7.28, 7.93], [-2.71, 5.97, 9.1], [-10.84, 1.54, 9.4], [-5.42, 7.35, 10.48], [-2.71, 9.76, 10.5], [-1.36, 3.64, 10.48], [-4.06, 3.64, 10.48], [-2.71, 7.28, 10.42], [-0.0, 0.03, 10.53], [-5.42, 4.89, 10.52], [-2.71, 2.39, 10.49], [-10.84, 1.19, 11.92], [-2.71, 6.1, 11.82], [-2.71, 2.46, 13.22], [0.0, 4.92, 13.22], [-4.06, 8.6, 13.22], [-1.35, 8.6, 13.22], [-5.42, 2.47, 13.22], [-2.71, 4.9, 13.22], [-2.71, 0.01, 13.22], [0.0, 7.36, 13.22], [-2.71, 6.15, 14.57], [-5.42, 1.23, 14.57], [-5.42, 7.37, 15.93], [-2.71, 0.0, 15.93], [-1.35, 3.69, 15.93], [-4.06, 3.69, 15.93], [-2.71, 7.39, 15.93], [0.0, 9.82, 15.93], [-5.42, 4.93, 15.93], [-2.71, 2.44, 15.93], [-5.42, 1.23, 17.28], [-2.71, 6.15, 17.28], [-2.71, 2.46, 18.64], [-5.42, 4.92, 18.64], [-4.06, 8.6, 18.64], [-1.35, 8.6, 18.64], [-5.42, 2.47, 18.64], [-2.71, 4.9, 18.64], [-2.71, 0.01, 18.64], [0.0, 7.36, 18.64], [-2.72, 6.1, 20.03], [-5.42, 1.25, 20.01], [-5.42, 7.38, 21.35], [-2.71, 9.82, 21.29], [-1.37, 3.71, 21.36], [-4.06, 3.73, 21.37], [-2.73, 7.34, 21.38], [-10.84, 9.82, 21.32], [-5.42, 4.95, 21.39], [-2.72, 2.46, 21.31], [-5.41, 1.27, 22.72], [-2.7, 6.07, 22.72], [-2.68, 2.47, 23.96], [-5.43, 5.07, 24.18], [-4.01, 8.64, 24.13], [-1.29, 8.67, 24.05], [-5.41, 2.6, 23.96], [-2.64, 4.83, 24.02], [-2.67, 0.01, 23.81], [-10.83, 7.39, 23.82], [-5.41, 2.04, 25.73], [-0.0, 0.55, 7.23], [-8.13, 2.34, 7.81], [-10.84, 4.89, 7.79], [-9.47, 8.48, 7.75], [-6.79, 8.47, 7.76], [-0.0, 2.39, 7.69], [-8.13, 4.7, 7.82], [-8.13, 9.7, 7.93], [-5.42, 7.28, 7.93], [-8.13, 5.97, 9.1], [-5.42, 1.54, 9.4], [-0.0, 7.35, 10.48], [-8.13, 9.76, 10.5], [-6.77, 3.64, 10.48], [-9.48, 3.64, 10.48], [-8.12, 7.28, 10.42], [-5.42, 0.03, 10.53], [-10.84, 4.89, 10.52], [-8.13, 2.39, 10.49], [-5.42, 1.19, 11.92], [-8.13, 6.1, 11.82], [-8.13, 2.46, 13.22], [-5.42, 4.92, 13.22], [-9.48, 8.6, 13.22], [-6.77, 8.6, 13.22], [-10.84, 2.47, 13.22], [-8.13, 4.9, 13.22], [-8.13, 0.01, 13.22], [-5.42, 7.36, 13.22], [-8.13, 6.15, 14.57], [0.0, 1.23, 14.57], [0.0, 7.37, 15.93], [-8.13, 0.0, 15.93], [-6.77, 3.69, 15.93], [-9.48, 3.69, 15.93], [-8.13, 7.39, 15.93], [-5.42, 9.82, 15.93], [-10.84, 4.93, 15.93], [-8.13, 2.44, 15.93], [0.0, 1.23, 17.28], [-8.13, 6.15, 17.28], [-8.13, 2.46, 18.64], [0.0, 4.92, 18.64], [-9.48, 8.6, 18.64], [-6.77, 8.6, 18.64], [-10.84, 2.47, 18.64], [-8.13, 4.9, 18.64], [-8.13, 0.01, 18.64], [-5.42, 7.36, 18.64], [-8.12, 6.11, 20.03], [-10.84, 1.24, 19.98], [-10.84, 7.36, 21.32], [-8.12, 9.82, 21.29], [-6.78, 3.73, 21.37], [-9.47, 3.71, 21.35], [-8.11, 7.35, 21.38], [-5.42, 0.02, 21.38], [-10.83, 4.92, 21.38], [-8.12, 2.46, 21.3], [-10.83, 1.17, 22.72], [-8.12, 6.07, 22.72], [-8.15, 2.47, 23.96], [0.0, 5.0, 24.16], [-9.53, 8.67, 24.05], [-6.81, 8.65, 24.13], [-10.83, 2.34, 24.12], [-8.14, 4.83, 24.02], [-8.15, 9.84, 23.8], [-5.41, 7.49, 23.9], [-10.83, 0.91, 25.4], [-7.22, 6.37, 37.59], [-7.22, 2.46, 37.09], [-5.42, 4.47, 36.2], [-9.03, 7.61, 35.66], [-7.22, 0.08, 35.37], [-7.22, 5.79, 34.37], [-5.42, 2.96, 33.76], [-5.41, 8.76, 33.05], [-7.22, 1.1, 32.5], [-7.22, 4.3, 31.78], [-5.42, 6.47, 31.27], [-5.42, 2.37, 30.57], [-7.23, 9.44, 29.95], [-7.22, 5.31, 28.96], [-5.42, 7.58, 28.65], [-9.07, 0.83, 28.03], [-7.29, 2.85, 27.31], [-7.19, 8.82, 26.78], [-10.83, 6.37, 37.59], [-10.83, 2.46, 37.09], [-9.03, 4.47, 36.2], [-1.8, 7.61, 35.66], [-10.83, 0.08, 35.37], [-10.83, 5.79, 34.37], [-9.03, 2.96, 33.76], [-9.03, 8.76, 33.05], [-10.83, 1.1, 32.5], [-10.83, 4.3, 31.8], [-9.03, 6.47, 31.28], [-9.03, 2.35, 30.56], [-10.83, 9.44, 29.95], [-10.83, 5.35, 29.0], [-9.0, 7.59, 28.66], [-1.76, 0.83, 28.03], [-10.83, 2.91, 27.25], [-10.83, 8.63, 26.75], [-3.61, 6.37, 37.59], [-3.6, 2.46, 37.09], [-1.81, 4.47, 36.2], [-5.41, 7.61, 35.66], [-3.6, 0.08, 35.37], [-3.61, 5.79, 34.37], [-1.8, 2.96, 33.76], [-1.8, 8.76, 33.05], [-3.61, 1.1, 32.5], [-3.61, 4.3, 31.78], [-1.8, 6.47, 31.28], [-1.8, 2.35, 30.56], [-3.6, 9.44, 29.95], [-3.61, 5.31, 28.96], [-1.83, 7.59, 28.65], [-5.42, 0.87, 28.11], [-3.54, 2.85, 27.31], [-3.64, 8.82, 26.78]], "largest_force_eV_per_A": 0.04}, "notes_on_the_results": {"warnings": ["SrCu₂O₂'s bare levels, and so the dipole, are those of its partly filled plane, and may be far from a real surface's. So may the line-up, where the crystals hardly bond.", "NbSb₂ has few states at its Fermi level, which its faces, strain or doping can therefore move, and it's calculated without spin–orbit coupling."]}, "run_times": ["structure search with the learned potential PET-MAD and D3 (194 atoms): 258 s on 16 vCPUs (AMD EPYC).", "r²SCAN+rVV10 potentials and edges of a bulk crystal in our DFT code (10 atoms): 8 s on 16 vCPUs (Intel Xeon).", "HSE06 band edges of a bulk crystal in our DFT code (10 atoms): 11 s on 16 vCPUs (AMD EPYC).", "r²SCAN+rVV10 relaxation of a slab in our DFT code, 3 runs (54 to 194 atoms): 68 to 847 s each on 16 vCPUs (Intel Xeon).", "r²SCAN+rVV10 single point of a slab in our DFT code, 2 runs (140 to 194 atoms): 501 to 564 s each on 60 vCPUs (AMD EPYC, Intel Xeon).", "r²SCAN+rVV10 single point of a slab in our DFT code (54 atoms): 69 s on 16 vCPUs (Intel Xeon)."]}